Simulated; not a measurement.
{"formula": "Rb2BeH4", "space_group": "Pnma", "property": "relaxed structure and formation energy", "method": {"name": "r²SCAN", "program": "dft", "known_error": "On compounds other than oxides and halides in our tests, it missed measured formation enthalpies by 0.06 eV per atom and volumes by 1.6% on average. Its competing phases and elements may have used any of our builds. Put on one zero, their energies agreed within 0.13 meV per atom in nine of ten, but about one magnetic run in fifty ended in another state."}, "notes": ["A learned potential took the relaxation's first steps, and DFT finished it. No distortion of lower symmetry was looked for, except any that an order of spins or orbitals brings, so the crystal may be unstable against one.", "The hull is built from a list of measured and predicted phases of these elements, in the same method. Most of those were relaxed by a learned potential and then loosely by DFT, which in a few left the potential's cell as it was.", "The formation energy leaves out zero-point energy, which matters with so much hydrogen.", "A label such as Rb1 counts that element's sites, in the structure's order.", "The formation energy is relative to bcc Rb, hcp Be and H₂ molecules.", "The gap in r²SCAN is typically 20 to 30% too narrow, by our tests."], "values": {"formation_energy_eV_per_atom": -0.369, "energy_above_hull_meV_per_atom": 0, "cohesive_energy_eV_per_atom": 2.46, "band_gap_eV": 5.16, "gap_is_direct": false, "least_direct_gap_eV": 5.2, "density_g_per_cm3": 2.64, "volume_Å3_per_atom": 16.53, "magnetic_order": "none", "dimensions_of_bonding": 3, "is_polar": false, "nearest_neighbours_Å": {"Be–H": 1.46, "Rb–H": 2.86}, "neighbours": {"Rb1": "9 H at 2.86 to 3.04 Å", "Rb2": "11 H at 2.94 to 3.24 Å and 2 Be at 3.24 and 3.30 Å (Be–Rb–Be 105°)", "Be": "4 H at 1.46 Å [BeH₄ tetrahedron]", "H1": "1 Be at 1.46 Å and 5 Rb at 2.86 to 3.17 Å", "H2": "1 Be at 1.46 Å and 5 Rb at 2.87 to 3.24 Å", "H3": "1 Be at 1.46 Å and 5 Rb at 2.88 to 3.08 Å"}, "shortest_distances_of_other_pairs_Å": {"Rb–Rb": 3.81}, "lowest_mixture_of_other_formulas": [{"formula": "Rb3BeH5", "space_group": "I4/mcm", "share_of_atoms": 0.643, "formation_energy_eV_per_atom": -0.336, "structure_is_by_analogy": true}, {"formula": "RbBeH3", "space_group": "P2_1/c", "share_of_atoms": 0.357, "formation_energy_eV_per_atom": -0.318, "structure_is_by_analogy": true}], "energy_above_that_mixture_meV_per_atom": -40}, "structure": {"cell": {"a": 7.934, "b": 5.773, "c": 10.103}, "sites": [["Rb", "4c", 0.0158, 0.25, 0.1823], ["Rb", "4c", 0.344, 0.25, 0.9033], ["Be", "4c", 0.2524, 0.25, 0.585], ["H", "4c", 0.1947, 0.25, 0.4473], ["H", "4c", 0.436, 0.25, 0.5946], ["H", "8d", 0.1862, 0.0438, 0.6504]], "relaxed_in": "r²SCAN", "before_relaxation": {"source": "a guess, made by putting other elements into another crystal's structure, and relaxing or resizing it with learned potentials", "space_group": "Pnma", "cell": {"a": 7.912, "b": 5.769, "c": 10.082}, "sites": [["Rb", "4c", 0.0178, 0.25, 0.1783], ["Rb", "4c", 0.3455, 0.25, 0.9032], ["Be", "4c", 0.2501, 0.25, 0.5869], ["H", "4c", 0.1941, 0.25, 0.4482], ["H", "4c", 0.4341, 0.25, 0.5985], ["H", "8d", 0.183, 0.0428, 0.6515]]}}, "notes_on_the_results": {"notes": ["Another structure of this formula, one built by analogy with a form of Na₂BeH₄, in space group P2_1/m, lies 27 meV per atom above the crystal.", "The relaxed crystal is itself among the listed phases, one built by analogy with a form of K₂ZnH₄.", "No moments survive from a start with parallel spins.", "The band gap is indirect, from a point near k = (0, 0.17, 0.35) to a point near k = (0, 0.39, 0). The least direct gap lies at a point near k = (0, 0.37, 0). Here k is in the reciprocal axes of the conventional cell."]}, "run_times": {"relaxation_and_ground_state": ["The learned potential PET-MAD, first guess at the structure, which DFT may not use (28 atoms): 12 s on 4 vCPUs (Intel Xeon).", "r²SCAN single point (28 atoms, 24 k-points, spin-polarised): 12 s on 4 vCPUs (AMD EPYC).", "r²SCAN single point (28 atoms, 90 k-points): 5 s on 16 vCPUs (AMD EPYC).", "r²SCAN relaxation (28 atoms, 24 k-points, 5 steps): 5 s on 16 vCPUs (AMD EPYC).", "r²SCAN single point with band energies, 2 runs (28 atoms, 24 k-points): 4 s (bands at 22 k-points) and 7 s (bands at 58 k-points) on 16 vCPUs (AMD EPYC).", "r²SCAN single point with band energies, 2 runs (28 atoms, 24 k-points, bands at 7 k-points): 16 to 20 s each on 4 vCPUs (Intel Xeon).", "Together these used 9.6 vCPU-minutes."]}}